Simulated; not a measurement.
{"material": "P6₃/mmc Ti₂AlN(0001) on C2/c ZnSiO₃(100)", "family": "metals on semiconductors and insulators", "design": {"substrate": "ZnSiO3", "film": "Ti2AlN", "fit": 1}, "method": "One abrupt interface between two stoichiometric slabs in vacuum, at 0 K, with the film strained to the substrate. Indices are on the axes of each space group's standard setting. Each crystal was relaxed beforehand in r²SCAN+rVV10 in VASP. The learned potential PET-MAD ranked its faces and endings, and with D3 chose the arrangement, and but for magnetic metals and some other magnets set the film's thinning and inner displacements and each slab's far face, which DFT holds as they are. r²SCAN+rVV10 in our DFT code (PAW, 480 eV, dipole correction) relaxed up to 6 Å on each side of the interface, and the same atoms of each slab alone, for up to three pairs of endings. The values are those of the pair with the highest work of separation less the cost of its two cuts, which is the potential's. That pair's bare substrate is then looked up in a table, made once beforehand, of the slabs that this library's calculations relaxed for the same cut of that face. The lowest in the same cell and on the same k-mesh is taken, unless one on another mesh, or in a smaller cell that tiles this one, is clearly lower. Any with more paired anions is passed over. The table's slab is run as it stands, in this cell and on this k-mesh, and here it's 0.21 J/m² lower than the search's own. So the work of separation, the substrate's bare levels and the dipole are that slab's. The bare film is the search's own, and may not be its lowest. The field that carries the joined cell's band edges to the interface is still fitted with the search's own slab. Band edges are those of the unstrained bulk crystals in HSE06, plus any spin–orbit shift, lined up by the atoms' potentials in each slab's middle, and followed to the interface along any field there. The spin–orbit shifts of ZnSiO₃ are from r²SCAN in VASP.", "check_against_measurements": {"summary": "The barriers were compared with published measurements on 249 pairs, whatever face was measured and with a pair's two barriers related by its measured gap, and were 0.45 eV off for electrons and 0.53 for holes (root mean square), with the largest misses on wide gaps. Their differences between two substrates under one metal beat predicting none, though for electrons only narrowly without the gaps of over 5 eV, but those between two metals on one substrate didn't: they were 0.44 eV off against 0.38, though 70% of those measured at 0.2 eV or more had the right sign. The works were compared with those of 62 pairs, mostly from liquid drops on ceramics or glass and then raised by 28% (the median by which the solid metals' calculated surface energies exceed their liquids' measured surface tensions), and were 0.76 J/m² too high on average, most of all on nitrides, SiC and diamond, and their differences were worse than predicting none (1.04 against 0.54 J/m²). The dipole is unchecked. Where two metals' barriers were calculated to differ by 0.65 eV or more, the measured difference was typically a third of that, so a ranking of metals is the calculation's, and may not hold in real contacts. The 25 electron barriers that were calculated at 0.6 eV or less, with 1.5 eV or more for holes, were 0.5 eV too low on average. About a fifth of the library was added after this comparison: most of its magnets, ordered alloys and semimetals, every crystal of over 24 atoms, and those with Pr, Nd or a noble gas. Eleven electron barriers with those metals, seven of them Cr's, were then 0.77 eV off, or 0.43 without Cr on BN, which was 2.2 eV too low. Three more were stopped unfinished.", "properties": {"electron barrier": {"bar": "missed, with an error in a change of substrate of 0.63 eV, against a bar of 0.40 and 1.31 for predicting no change", "least_change_taken_as_resolved": "0.65 eV"}, "hole barrier": {"bar": "missed, with an error in a change of substrate of 0.80 eV, against a bar of 0.40 and 1.71 for predicting no change", "least_change_taken_as_resolved": "0.8 eV"}}, "failed": {"a barrier's change between two metals on one substrate": "an error of 0.44 eV, against a bar of 0.40 and 0.38 for predicting no change", "work of separation": "an error in a change of 1.04 J/m², against a bar of 0.45 and 0.54 for predicting no change"}}, "known_limit": "Against measurements of liquid metals on crystals with a gap, this method's works of separation did worse than predicting no change. They are those of ideal, clean faces, and can be many times the measured ones, above all on diamond, SiC and nitrides.", "warnings": ["Nothing tests how far the two crystals would react in time, or whether this interface could be grown. Other faces, endings or oxygen contents can give very different values."], "caution": "Some of these results are doubtful; see the notes after them.", "substrate": {"formula": "ZnSiO3", "space_group": "C2/c", "lattice_lengths_A": [9.714, 9.108, 5.284], "face": "(100)", "cells_in_the_ending": 1, "outer_planes_before_relaxing": "Zn₂, O₆ at 1.2 Å, Si₂ at 1.8 Å, Si₂ at 2.8 Å (the cut goes through a plane of Zn₄, and leaves it partly filled, with Zn₂)", "on_the_relaxed_bare_face": "each element's outermost atom lies at a depth of 0.0 Å for Zn, 0.3 Å for O and 1.0 Å for Si", "hse06_gap_eV": 5.55, "r2scan_rvv10_gap_without_spin_orbit_coupling_eV": 4.15, "spin_orbit_coupling_included": true, "bare_ionisation_energy_eV": 7.52, "bare_electron_affinity_eV": 1.97}, "film": {"formula": "Ti2AlN", "space_group": "P6_3/mmc", "lattice_lengths_A": [2.975, 2.975, 13.605], "face": "(0001)", "cells_in_the_ending": 1, "outer_planes_before_relaxing": "Ti, N at 1.2 Å, Ti at 2.3 Å", "on_the_relaxed_bare_face": "each element's outermost atom lies at a depth of 0.0 Å for Ti, 1.1 Å for N and 4.5 Å for Al", "note": "The lattice lengths are the unstrained crystal's, and the bare levels the strained film's.", "bare_work_function_eV": 4.92}, "fit": "6 cells of Ti₂AlN(0001) on 1 of ZnSiO₃(100), with [1-100] along [001], in 48.1 Å² and 128 atoms; the film is strained by +2.5% and +2.1% in the plane and −1.1% along its normal", "values": {"electron_barrier_eV": 0.52, "hole_barrier_eV": 5.03, "work_of_separation_J_per_m2": 2.08, "shortest_distance_across_A": 2.13, "interface_dipole_eV": 2.43}, "standard_errors": {}, "definitions": {"electron_barrier_eV": "The substrate's conduction edge less the Fermi level.", "hole_barrier_eV": "The Fermi level less the substrate's valence edge.", "work_of_separation_J_per_m2": "The energy to part the interface into two relaxed slabs, with the film still strained.", "shortest_distance_across_A": "The shortest distance between an atom of the substrate and one of the film.", "interface_dipole_eV": "How far joining raises the film's levels against the substrate's, from where a common vacuum level puts them."}, "search": ["the learned potential PET-MAD, with D3's dispersion, relaxed 32 placings of 2 pairs of endings, and has a work of separation of 2.78 J/m² for this one, against its own bare slabs", "ZnSiO₃ ends, before relaxing and in one cell of its face, in Zn₂, O₆ at 1.2 Å, Si₂ at 1.8 Å, Si₂ at 2.8 Å (the cut goes through a plane of Zn₄, and leaves it partly filled, with Zn₂)", "Ti₂AlN ends, before relaxing and in one cell of its face, in Ti, N at 1.2 Å, Ti at 2.3 Å"], "other_endings": ["with Ti₂AlN ending in Al, Ti at 2.2 Å, the search's own cells rank 0.80 J/m² behind in the same DFT, and that pair was taken no further"], "bonding": "shortest distance across 2.13 Å (Ti–O, the film's atom first); contacts within 1.17 times their covalent radii and 0.7 Å of both atoms' shortest: Ti–O 8.3 per nm² at 2.13–2.45 Å, Ti–Zn 12.5 per nm² at 2.56–2.62 Å", "structure": {"cell_A": [[5.284, 0.0, 0.0], [0.0, 9.108, 0.0], [0.0, 0.0, 43.2]], "symbols": "Zn Zn O O O O O O Si Si Si Si O O O O O O Zn Zn Zn Zn O O O O O O Si Si Si Si O O O O O O Zn Zn Zn Zn O O O O O O Si Si Si Si O O O O O O Zn Zn Zn Zn O O O O O O Si Si Si Si O O O O O O Zn Zn Al Ti N Ti Al Ti N Ti Al Ti N Ti Al Ti N Ti Al Ti N Ti Al Ti N Ti Al Ti N Ti Al Ti N Ti Al Ti N Ti Al Ti N Ti Al Ti N Ti Al Ti N Ti", "substrate_atoms": 80, "positions_from_the_learned_potential_A": [[5.17, 0.92, 6.71], [0.04, 6.56, 7.04], [0.85, 2.44, 7.04], [3.46, 6.56, 7.0], [3.38, 0.82, 7.18], [0.7, 8.33, 7.24], [4.05, 4.09, 7.33], [1.33, 5.0, 7.29], [0.3, 3.71, 7.77], [2.95, 5.25, 7.74], [3.31, 0.79, 8.76], [0.71, 8.4, 8.88], [4.83, 0.36, 9.33], [2.2, 8.81, 9.34], [0.36, 3.78, 9.4], [2.96, 5.3, 9.38], [2.93, 2.17, 9.53], [0.28, 6.93, 9.44], [1.37, 5.46, 10.58], [4.0, 3.56, 10.54], [1.35, 2.39, 10.54], [3.98, 6.66, 10.51], [2.46, 6.9, 11.66], [5.1, 2.2, 11.66], [4.99, 5.33, 11.67], [2.35, 3.78, 11.67], [0.68, 8.85, 11.84], [3.32, 0.26, 11.84], [2.15, 8.33, 12.34], [4.79, 0.77, 12.34], [4.99, 5.33, 13.3], [2.35, 3.78, 13.3], [1.17, 4.81, 13.8], [3.81, 4.3, 13.8], [2.14, 8.34, 13.97], [4.78, 0.77, 13.97], [4.68, 6.76, 13.98], [2.04, 2.35, 13.98], [3.12, 0.95, 15.09], [0.48, 8.16, 15.09], [3.12, 6.95, 15.09], [0.48, 2.15, 15.09], [4.2, 2.35, 16.19], [1.56, 6.76, 16.19], [1.45, 0.77, 16.21], [4.09, 8.34, 16.21], [2.42, 4.3, 16.38], [5.07, 4.81, 16.38], [3.89, 3.78, 16.87], [1.25, 5.33, 16.87], [1.45, 0.77, 17.84], [4.09, 8.33, 17.84], [2.91, 0.26, 18.33], [0.27, 8.85, 18.33], [3.92, 3.84, 18.52], [1.28, 5.31, 18.53], [1.16, 2.21, 18.52], [3.77, 6.92, 18.56], [4.87, 5.53, 19.57], [2.22, 3.63, 19.53], [4.91, 2.41, 19.6], [2.24, 6.73, 19.68], [0.66, 6.86, 20.75], [3.29, 2.14, 20.54], [3.31, 5.35, 20.86], [0.66, 3.76, 20.85], [4.02, 8.7, 20.88], [1.34, 0.23, 20.75], [0.26, 8.28, 21.42], [2.85, 0.72, 21.13], [3.37, 5.33, 22.47], [0.72, 3.79, 22.46], [4.93, 4.98, 23.03], [2.3, 4.11, 22.98], [0.19, 8.28, 23.05], [2.72, 0.85, 22.73], [2.81, 6.6, 23.26], [0.26, 2.44, 23.21], [3.52, 8.4, 23.55], [3.57, 2.3, 23.58], [0.95, 0.77, 36.49], [0.06, 2.29, 34.28], [4.46, 0.78, 33.13], [0.94, 0.78, 32.0], [0.06, 2.3, 29.82], [0.95, 0.76, 27.62], [4.49, 0.77, 26.52], [0.1, 2.3, 25.34], [0.95, 3.81, 36.49], [0.06, 5.33, 34.28], [4.46, 3.81, 33.13], [0.94, 3.81, 32.0], [0.06, 5.33, 29.82], [0.92, 3.83, 27.62], [4.45, 3.81, 26.49], [5.28, 5.3, 25.32], [3.6, 2.29, 36.49], [2.7, 3.81, 34.28], [1.82, 2.29, 33.13], [3.58, 2.3, 32.0], [2.7, 3.81, 29.82], [3.6, 2.3, 27.64], [1.83, 2.31, 26.55], [2.66, 3.8, 25.43], [0.95, 6.84, 36.49], [0.06, 8.36, 34.28], [4.46, 6.85, 33.13], [0.94, 6.85, 32.0], [0.06, 8.37, 29.82], [0.92, 6.85, 27.59], [4.46, 6.85, 26.43], [0.14, 8.38, 25.24], [3.6, 5.33, 36.49], [2.7, 6.85, 34.28], [1.82, 5.33, 33.13], [3.58, 5.33, 32.0], [2.7, 6.85, 29.82], [3.56, 5.34, 27.61], [1.77, 5.34, 26.47], [2.69, 6.83, 25.35], [3.6, 8.36, 36.49], [2.7, 0.77, 34.28], [1.82, 8.37, 33.13], [3.58, 8.37, 32.0], [2.7, 0.78, 29.82], [3.61, 8.34, 27.61], [1.83, 8.34, 26.52], [2.74, 0.78, 25.5]], "relaxed_positions_A": [[5.17, 0.92, 6.71], [0.04, 6.56, 7.04], [0.85, 2.44, 7.04], [3.46, 6.56, 7.0], [3.38, 0.82, 7.18], [0.7, 8.33, 7.24], [4.05, 4.09, 7.33], [1.33, 5.0, 7.29], [0.3, 3.71, 7.77], [2.95, 5.25, 7.74], [3.31, 0.79, 8.76], [0.71, 8.4, 8.88], [4.83, 0.36, 9.33], [2.2, 8.81, 9.34], [0.36, 3.78, 9.4], [2.96, 5.3, 9.38], [2.93, 2.17, 9.53], [0.28, 6.93, 9.44], [1.37, 5.46, 10.58], [4.0, 3.56, 10.54], [1.35, 2.39, 10.54], [3.98, 6.66, 10.51], [2.46, 6.9, 11.66], [5.1, 2.2, 11.66], [4.99, 5.33, 11.67], [2.35, 3.78, 11.67], [0.68, 8.85, 11.84], [3.32, 0.26, 11.84], [2.15, 8.33, 12.34], [4.79, 0.77, 12.34], [4.99, 5.33, 13.3], [2.35, 3.78, 13.3], [1.17, 4.81, 13.8], [3.81, 4.3, 13.8], [2.14, 8.34, 13.97], [4.78, 0.77, 13.97], [4.68, 6.76, 13.98], [2.04, 2.35, 13.98], [3.12, 0.95, 15.09], [0.48, 8.16, 15.09], [3.12, 6.95, 15.09], [0.48, 2.15, 15.09], [4.2, 2.35, 16.19], [1.56, 6.76, 16.19], [1.45, 0.77, 16.21], [4.09, 8.34, 16.21], [2.42, 4.3, 16.38], [5.07, 4.81, 16.38], [3.89, 3.78, 16.87], [1.25, 5.33, 16.87], [1.45, 0.77, 17.84], [4.09, 8.33, 17.84], [2.91, 0.26, 18.33], [0.27, 8.85, 18.33], [3.92, 3.84, 18.5], [1.27, 5.32, 18.51], [1.15, 2.23, 18.47], [3.77, 6.9, 18.51], [4.89, 5.56, 19.61], [2.23, 3.62, 19.57], [4.94, 2.45, 19.61], [2.27, 6.7, 19.7], [0.68, 6.87, 20.75], [3.29, 2.11, 20.45], [3.33, 5.37, 20.86], [0.66, 3.74, 20.84], [4.03, 8.67, 20.83], [1.34, 0.23, 20.73], [0.26, 8.28, 21.43], [2.86, 0.7, 21.09], [3.37, 5.33, 22.48], [0.71, 3.78, 22.47], [4.93, 4.97, 22.99], [2.31, 4.1, 22.9], [0.17, 8.3, 23.04], [2.77, 0.86, 22.67], [2.83, 6.62, 23.25], [0.23, 2.44, 23.2], [3.48, 8.46, 23.59], [3.51, 2.3, 23.62], [0.97, 0.77, 36.59], [0.07, 2.29, 34.38], [4.48, 0.77, 33.23], [0.95, 0.77, 32.1], [0.07, 2.29, 29.91], [0.95, 0.76, 27.7], [4.52, 0.76, 26.55], [0.15, 2.29, 25.35], [0.97, 3.8, 36.59], [0.07, 5.32, 34.38], [4.48, 3.81, 33.23], [0.95, 3.81, 32.1], [0.07, 5.33, 29.91], [0.93, 3.82, 27.71], [4.47, 3.81, 26.55], [5.31, 5.28, 25.39], [3.61, 2.28, 36.59], [2.72, 3.8, 34.38], [1.83, 2.29, 33.23], [3.59, 2.29, 32.1], [2.71, 3.81, 29.91], [3.62, 2.3, 27.71], [1.83, 2.32, 26.63], [2.66, 3.81, 25.52], [0.97, 6.84, 36.59], [0.07, 8.36, 34.38], [4.48, 6.84, 33.23], [0.95, 6.84, 32.1], [0.07, 8.36, 29.91], [0.93, 6.85, 27.66], [4.47, 6.84, 26.47], [0.18, 8.39, 25.24], [3.61, 5.32, 36.59], [2.72, 6.84, 34.38], [1.83, 5.32, 33.23], [3.59, 5.32, 32.1], [2.71, 6.84, 29.91], [3.57, 5.34, 27.7], [1.78, 5.34, 26.55], [2.7, 6.8, 25.37], [3.61, 8.36, 36.59], [2.72, 0.77, 34.38], [1.83, 8.36, 33.23], [3.59, 8.36, 32.1], [2.71, 0.77, 29.91], [3.63, 8.32, 27.67], [1.84, 8.32, 26.56], [2.72, 0.78, 25.61]], "largest_force_eV_per_A": 0.057}, "notes_on_the_results": {"warnings": ["ZnSiO₃'s bare levels, and so the dipole, are those of its partly filled plane, and may be far from a real surface's. So may the line-up, where the crystals hardly bond.", "Alone, the slab of ZnSiO₃ has rearranged, moving an atom of Zn by 2.8 Å. Its bare levels are that slab's, and the work is measured against it.", "The method joins the film to the table's slab again only where under 0.5 J/m² of work is left, so this joined cell is the search's own, and may not be the lowest. A lower one would have a higher work, and could have another line-up and dipole.", "The comparison with measurements had each search's own bare slabs and joined cell, so it doesn't test a work that is found this way."]}, "run_times": ["structure search with the learned potential PET-MAD and D3 (128 atoms): 303 s on 16 vCPUs (AMD EPYC).", "r²SCAN+rVV10 potentials and edges of a bulk crystal in our DFT code (20 atoms): 7 s on 16 vCPUs (AMD EPYC).", "HSE06 band edges of a bulk crystal in our DFT code (20 atoms): 13 s on 16 vCPUs (AMD EPYC).", "r²SCAN+rVV10 relaxation of a slab in our DFT code, 5 runs (48 to 128 atoms): 56 to 300 s each on 16 vCPUs (AMD EPYC, Intel Xeon).", "r²SCAN+rVV10 single point of a slab in our DFT code, 5 runs (48 to 128 atoms): 30 to 353 s each on 16 vCPUs (AMD EPYC, Intel Xeon).", "r²SCAN+rVV10 single point of the table's slab in our DFT code (80 atoms): 41 s on 16 vCPUs (AMD EPYC).", "HSE06 band edges of ZnSiO₃, at listed points and over the zone, in our DFT code (20 atoms): 12 s on 16 vCPUs (AMD EPYC)."]}